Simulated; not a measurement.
{"property": "ideal tensile strength", "host": "Co", "host_structure": "hcp", "load": "tension along [0 0 0 1]", "hydrostatic_pressure_GPa": 8, "series": ["The ideal strength of hcp Co in tension along [0 0 0 1], by pressure"], "definition": "The crystal is stretched along [0 0 0 1], which is z, with its atoms and the other five stresses relaxed. The x axis is along [2 -1 -1 0]. The pressure, which is negative in tension, is applied first and kept. Strains are from that state, and stresses are beyond it. The ideal strength is the first peak of the true stress against the engineering strain, along a path that keeps the cell's periodicity and the symmetry that the load leaves. It is an upper bound for a crystal with no defects, and real ones usually fail far below it.", "method": "PBEsol, r²SCAN and RPBE each relaxed the crystal and followed its own path, in VASP 6.6.1 (a patched build), in a cell of 2 atoms with 17,496 k-points and Methfessel–Paxton smearing of 0.16 eV. All values are from plane waves to 600 eV and the PAW dataset Co_sv_GW. Stresses were corrected for the basis's Pulay stress. An optimiser of ours relaxed whatever the load's symmetry leaves free, until what was left should change the stress by about 1% or 0.02 GPa, though a point, even the peak, can be some 6% high where the crystal is about to give way. The highest point was then nudged, within that symmetry, and relaxed again more tightly. A fall of under 2% or 0.12 GPa isn't counted as a peak. The peak is the highest calculated point, so its strain can be off by half a step, and its stress can be about 2% low. The runs had collinear spin, from a ferromagnetic start. PBEsol's path was tested near its highest stress, and further back if it was unstable there. The test took the phonons by finite displacements (Phonopy), at the 18 wavevectors of a supercell of 36 atoms with 288 k-points, and long waves in every direction from the elastic constants under that stress. It misses instabilities at other wavevectors, and any that has healed by that strain. Wavevectors are in the conventional cell's reciprocal vectors. There is no spin–orbit coupling, zero-point motion or temperature.", "known_errors": "Values of this sort haven't been checked against measurements. In a sample of cases, a finer k-mesh with less smearing moved most peaks by under 1%, but several metals' by up to 7%. Where a curve pauses, the mesh can also decide whether that pause counts as the first peak, and so change the value severalfold. Single points in a second code, our DFT code, on the same structures gave most peak stresses within 2%, and all over 1 GPa within 6%. A metal's first slope is less certain than its peak. r²SCAN overstates ferromagnetic metals' moments, so PBEsol is the main method here.", "doubts": ["r²SCAN wrongly puts hcp Co 33 meV an atom above fcc, and in it the basal planes gain about 4 meV an atom by pairing up, even with no load. Where the load's symmetry allows, its path falls into that form, so an early peak of its own is probably the functional's fault."], "peak_stress_GPa": {"PBEsol": 48.4, "r2SCAN": 46.5, "RPBE": 40.1}, "agreement": "The methods span 8.3 GPa, or 18% of their mean size.", "strain_at_the_peak_percent": {"PBEsol": 27.5, "r2SCAN": 32.5, "RPBE": 30.0}, "how_the_path_ends": {"PBEsol, r2SCAN and RPBE": "The stress passes through a smooth peak."}, "earlier_instability": "In PBEsol the path becomes unstable at about 11.2% strain and 35.9 GPa, which is 74% of its highest stress, by a soft phonon at q = (0.667, -0.333, 0.5). Beyond that the crystal would leave this path. It may fail there, or turn into a less symmetric form that carries more, which wasn't followed.", "unstrained_crystal": {"space_group": "P6_3/mmc (194)", "conventional_cell_to_which_the_indices_refer": {"PBEsol": {"a_ang": 2.433, "c_ang": 3.929, "gamma": 120.0}, "r2SCAN": {"a_ang": 2.444, "c_ang": 3.969, "gamma": 120.0}, "RPBE": {"a_ang": 2.486, "c_ang": 4.019, "gamma": 120.0}}, "structure_PBEsol": {"cell_ang": [[2.433, 0.0, 0.0], [-1.217, 2.107, 0.0], [0.0, 0.0, 3.929]], "atoms_ang": ["Co 0.000 1.405 0.982", "Co 1.217 0.702 2.947"]}}, "path_PBEsol": {"columns": ["strain_percent", "stress_GPa", "enthalpy_meV_per_atom", "volume_change_percent", "strain_along_x_percent", "strain_along_y_percent", "the_Co–Co_bond_that_stretches_most_ang", "moment_muB_per_cell"], "rows": ["0.0 | -0.02 | 0.0 | 0.0 | 0.0 | 0.0 | 2.415 | 3.1", "1.0 | 4.54 | 1.5 | 0.6 | -0.2 | -0.2 | 2.429 | 3.11", "2.5 | 10.8 | 8.7 | 1.4 | -0.5 | -0.5 | 2.451 | 3.14", "5.0 | 19.8 | 32.7 | 3.0 | -1.0 | -1.0 | 2.488 | 3.18", "7.5 | 27.4 | 69.1 | 4.6 | -1.4 | -1.4 | 2.526 | 3.22", "10.0 | 33.6 | 115.7 | 6.2 | -1.7 | -1.7 | 2.564 | 3.25", "12.5 | 38.5 | 170.3 | 8.0 | -2.0 | -2.0 | 2.603 | 3.29", "15.0 | 42.3 | 231.4 | 9.8 | -2.3 | -2.3 | 2.643 | 3.32", "17.5 | 45.0 | 296.9 | 11.5 | -2.6 | -2.6 | 2.683 | 3.36", "20.0 | 46.7 | 365.3 | 13.3 | -2.8 | -2.8 | 2.724 | 3.38", "22.5 | 47.7 | 435.3 | 15.0 | -3.1 | -3.1 | 2.765 | 3.41", "25.0 | 48.1 | 506.2 | 16.8 | -3.3 | -3.3 | 2.806 | 3.43", "27.5 | 48.4 | 577.1 | 18.7 | -3.5 | -3.5 | 2.848 | 3.45", "30.0 | 48.3 | 647.9 | 20.6 | -3.7 | -3.7 | 2.89 | 3.47", "32.5 | 48.2 | 718.3 | 22.5 | -3.9 | -3.9 | 2.932 | 3.48", "35.0 | 47.8 | 788.1 | 24.5 | -4.0 | -4.0 | 2.975 | 3.49", "37.5 | 47.2 | 856.9 | 26.4 | -4.1 | -4.1 | 3.018 | 3.5"]}, "tests_of_stability_PBEsol": {"columns": ["strain_percent", "lowest_phonon", "stiffness_of_the_softest_long_wave_GPa"], "rows": ["7.5 | 2.98 THz at q = (0.667, -0.333, 0.5) | 66.6", "10.0 | 1.66 THz at q = (0.667, -0.333, 0.5) | 50.6", "12.5 | 1.73i THz at q = (0.667, -0.333, 0.5) | 36.3", "20.0 | 4.00i THz at q = (0.667, -0.333, 0.5) | -2.9"]}, "path_r2SCAN_strain_percent_and_stress_GPa": "0.0 0.0; 1.0 3.9; 2.5 9.23; 5.0 17.3; 7.5 24.0; 10.0 29.3; 12.5 33.2; 15.0 36.4; 17.5 38.7; 20.0 40.6; 22.5 42.5; 25.0 44.1; 27.5 45.3; 30.0 46.2; 32.5 46.5; 35.0 46.4; 37.5 46.0; 40.0 45.2", "path_RPBE_strain_percent_and_stress_GPa": "0.0 0.06; 1.0 3.72; 2.5 8.82; 5.0 16.2; 7.5 22.5; 10.0 27.6; 12.5 31.7; 15.0 34.7; 17.5 37.0; 20.0 38.4; 22.5 39.3; 25.0 39.8; 27.5 40.1; 30.0 40.1; 32.5 40.1; 35.0 39.8; 37.5 39.3", "at_the_highest_stress_PBEsol": {"space_group": "P6_3/mmc (194)", "stresses_xx_yy_zz_yz_xz_xy_GPa_tension_positive": [0.02, 0.02, 48.4, 0.0, 0.0, 0.0], "bonds_in_the_cell_with_their_lengths_unstrained_and_here_ang": ["6 Co–Co: 2.42 to 2.85", "6 Co–Co: 2.43 to 2.35"], "structure": {"cell_ang": [[2.348, 0.0, 0.0], [-1.174, 2.033, 0.0], [0.0, 0.0, 5.009]], "atoms_ang": ["Co 0.000 1.355 1.252", "Co 1.174 0.678 3.757"]}}, "run_times": ["PBEsol relaxation of the crystal, in VASP, 2 runs (2 atoms): 327 to 621 s each on 16 vCPUs (AMD EPYC).", "PBEsol relaxations along the path, in VASP, 2 runs (2 atoms): 533 to 1,223 s each on 16 vCPUs (AMD EPYC).", "PBEsol phonons and stiffness of the unstrained crystal, in VASP (36 atoms): 15,939 s on 32 vCPUs (Intel Xeon).", "PBEsol phonons and stiffness of the strained crystal, in VASP, 4 runs (36 atoms): 9,943 to 27,495 s each on 32 vCPUs (AMD EPYC, Intel Xeon).", "r²SCAN relaxation of the crystal, in VASP (2 atoms): 664 s on 16 vCPUs (AMD EPYC).", "r²SCAN relaxations along the path, in VASP, 4 runs (2 atoms): 963 to 1,454 s each on 16 vCPUs (AMD EPYC, Intel Xeon).", "RPBE relaxation of the crystal, in VASP (2 atoms): 276 s on 16 vCPUs (Intel Xeon).", "RPBE relaxations along the path, in VASP, 2 runs (2 atoms): 359 to 1,286 s each on 16 vCPUs (AMD EPYC)."]}